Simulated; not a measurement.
{"series": "On oxides, a metal atom takes 3 Cl and then 1 PMe₃", "what_changes": "the surface", "about": "These values are gathered from the members' own records, and the series may have further members that aren't given here. A pair of members is compared in the methods that have both. The methods disagree on it if two put it in opposite orders, each by more than any stated margin, and it's otherwise too close to tell if one is within that margin. Signs are counted likewise. A percentage is null where the mean size is within the margin. Agreement between methods doesn't show that they're right.", "quantities": [{"quantity": "the energy to take up the last ligand, in eV", "methods_and_checks": ["A model of a step in thermal atomic layer etching. Materials and reagents are varied systematically, so this pair needn't be a known or workable etch. Each value is the energy of its equation's right side less the left, so a large positive one is a very unfavourable step. What isn't in square brackets is a gas. Each gas is the one written molecule, though some would condense or form dimers, as those of Al and Ga do strongly. Plane-wave PAW DFT, with no zero-point terms. Learned potentials proposed the structures, r²SCAN+rVV10 converged them, and any other method is a single point on those. RPBE has no dispersion term, so can put a state that dispersion binds, as it does a large adsorbed molecule, far too high. This sort of step hasn't been checked against measurements on surfaces. With two or more ligands on the atom, one search alone can miss a far lower form. "], "members": [{"member": "bare amorphous Al₂O₃", "note": "[Al with 3 Cl, 3 H] + PMe₃ → [Al with 3 Cl and 1 PMe₃, 3 H]. With 3 Cl, 1 proton lies under the surface, and no way there was calculated. So that state's energy isn't that of binding on top. With 3 Cl, 1 of the surface's own O has changed site. That state's energy includes this, on which the methods can differ much. With 3 Cl, the Al atom has moved 2.4 Å from its site. With 3 Cl and 1 PMe₃, 1 proton lies under the surface, and no way there was calculated. So that state's energy isn't that of binding on top. With 3 Cl and 1 PMe₃, 1 of the surface's own O has changed site. That state's energy includes this, on which the methods can differ much. With 3 Cl and 1 PMe₃, the Al atom has moved 2.4 Å from its site, and is already partly removed. PMe₃ is trimethylphosphine. By a learned potential, the surface with 3 Cl on its Al atom and 3 H on its O atoms is metastable by about 0.7 eV. Its own record lists a doubt.", "r²SCAN+rVV10": -1.06, "HSE06-D3(BJ)": -1.15, "rev-vdW-DF2": -0.96, "ωB97M-V": -1.04}, {"member": "bare bixbyite In₂O₃(111)", "note": "[In with 3 Cl, 3 H] + PMe₃ → [In with 3 Cl and 1 PMe₃, 3 H]. With 3 Cl, 3 of the surface's own O have changed site. That state's energy includes this, on which the methods can differ much. With 3 Cl, a ligand is mainly bonded to a neighbouring In atom. With 3 Cl and 1 PMe₃, 1 Cl lies under the surface, and no way there was calculated. So that state's energy isn't that of binding on top. With 3 Cl and 1 PMe₃, 2 of the surface's own O have changed site. That state's energy includes this, on which the methods can differ much. With 3 Cl and 1 PMe₃, a ligand is mainly bonded to a neighbouring In atom. PMe₃ is trimethylphosphine. By a learned potential, the surface with 3 Cl and 1 PMe₃ on its In atom and 3 H on its O atoms is metastable by about 2.4 eV.", "r²SCAN+rVV10": -1.18, "HSE06-D3(BJ)": -1.3, "rev-vdW-DF2": -1.12, "ωB97M-V": -1.26}, {"member": "bare bixbyite Y₂O₃(111)", "note": "[Y with 3 Cl, 3 H] + PMe₃ → [Y with 3 Cl and 1 PMe₃, 3 H]. With 3 Cl, 3 of the surface's own O have changed site. That state's energy includes this, on which the methods can differ much. With 3 Cl and 1 PMe₃, 1 Cl lies under the surface, and no way there was calculated. So that state's energy isn't that of binding on top. With 3 Cl and 1 PMe₃, 2 of the surface's own O have changed site. That state's energy includes this, on which the methods can differ much. PMe₃ is trimethylphosphine. By a learned potential, the surface with 3 Cl and 1 PMe₃ on its Y atom and 3 H on its O atoms is metastable by about 1.1 eV.", "r²SCAN+rVV10": -0.31, "HSE06-D3(BJ)": -0.42, "rev-vdW-DF2": -0.31, "RPBE": 0.12, "ωB97M-V": -0.44}, {"member": "bare hexagonal La₂O₃(0001)", "note": "[La with 3 Cl, 3 H] + PMe₃ → [La with 3 Cl and 1 PMe₃, 3 H]. With 3 Cl, 1 of the surface's own O has changed site. That state's energy includes this, on which the methods can differ much. PMe₃ is trimethylphosphine. By DFT, the surface with 3 Cl and 1 PMe₃ on its La atom and 3 H on its O atoms is metastable by about 0.3 eV. Its own record lists a doubt.", "r²SCAN+rVV10": -0.59, "HSE06-D3(BJ)": -0.64, "rev-vdW-DF2": -0.5, "RPBE": 0.17, "ωB97M-V": -0.51}, {"member": "bare α-Al₂O₃(0001)", "note": "[Al with 3 Cl, 3 H] + PMe₃ → [Al with 3 Cl and 1 PMe₃, 3 H]. With 3 Cl, the Al atom has moved 5.6 Å from its site. With 3 Cl and 1 PMe₃, the Al atom has moved 4.6 Å from its site, and is already partly removed. With 3 Cl and 1 PMe₃, a ligand is mainly bonded to a neighbouring Al atom. In r²SCAN+rVV10 the last PMe₃'s uptake costs energy. Only forms that hold it on this Al atom were counted, so that state may be a forced one, whose energy includes the cost of opening the site, or a lower form was missed. The bonds that tie the atom to the surface fall from 3 to 1. PMe₃ is trimethylphosphine. By a learned potential, the surface with 3 Cl and 1 PMe₃ on its Al atom and 3 H on its O atoms is metastable by about 2.9 eV.", "r²SCAN+rVV10": 1.08, "HSE06-D3(BJ)": 0.87, "rev-vdW-DF2": 1.09, "RPBE": 1.79, "ωB97M-V": 1.12}, {"member": "bare β-Ga₂O₃(010)", "note": "[Ga with 3 Cl, 3 H] + PMe₃ → [Ga with 3 Cl and 1 PMe₃, 3 H]. With 3 Cl, 1 of the surface's own O has changed site. That state's energy includes this, on which the methods can differ much. With 3 Cl, the Ga atom has moved 3.7 Å from its site, and is already partly removed. With 3 Cl and 1 PMe₃, 2 of the surface's own O have changed site. That state's energy includes this, on which the methods can differ much. With 3 Cl and 1 PMe₃, the Ga atom has moved 4.2 Å from its site, and is already partly removed. With 3 Cl and 1 PMe₃, a ligand is mainly bonded to a neighbouring Ga atom. PMe₃ is trimethylphosphine. By a learned potential, the surface with 3 Cl and 1 PMe₃ on its Ga atom and 3 H on its O atoms is metastable by about 0.8 eV. The whole face can rebuild to a lower form.", "r²SCAN+rVV10": -1.12, "HSE06-D3(BJ)": -1.13, "rev-vdW-DF2": -1.02, "RPBE": -0.29, "ωB97M-V": -1.07}]}, {"quantity": "the energy for the atom to leave with its ligands, in eV", "methods_and_checks": ["A model of a step in thermal atomic layer etching. Materials and reagents are varied systematically, so this pair needn't be a known or workable etch. Each value is the energy of its equation's right side less the left, so a large positive one is a very unfavourable step. What isn't in square brackets is a gas. Each gas is the one written molecule, though some would condense or form dimers, as those of Al and Ga do strongly. Plane-wave PAW DFT, with no zero-point terms. Learned potentials proposed the structures, r²SCAN+rVV10 converged them, and any other method is a single point on those. RPBE has no dispersion term, so can put a state that dispersion binds, as it does a large adsorbed molecule, far too high. This sort of step hasn't been checked against measurements on surfaces. With two or more ligands on the atom, one search alone can miss a far lower form. "], "members": [{"member": "bare amorphous Al₂O₃", "note": "[Al with 3 Cl and 1 PMe₃, 3 H] → [vacancy, 3 H] + AlCl₃(PMe₃). With 3 Cl and 1 PMe₃, 1 proton lies under the surface, and no way there was calculated. So that state's energy isn't that of binding on top. With 3 Cl and 1 PMe₃, 1 of the surface's own O has changed site. That state's energy includes this, on which the methods can differ much. With 3 Cl and 1 PMe₃, the Al atom has moved 2.4 Å from its site, and is already partly removed. Around the vacancy, 1 of the surface's own O has changed site. That state's energy includes this, on which the methods can differ much. By a learned potential, the surface with 3 Cl and 1 PMe₃ on its Al atom and 3 H on its O atoms is metastable by about 0.2 eV. Its own record lists a doubt.", "r²SCAN+rVV10": 2.66, "HSE06-D3(BJ)": 2.78, "rev-vdW-DF2": 2.39, "ωB97M-V": 2.84}, {"member": "bare bixbyite In₂O₃(111)", "note": "[In with 3 Cl and 1 PMe₃, 3 H] → [vacancy, 3 H] + InCl₃(PMe₃). With 3 Cl and 1 PMe₃, 1 Cl lies under the surface, and no way there was calculated. So that state's energy isn't that of binding on top. With 3 Cl and 1 PMe₃, 2 of the surface's own O have changed site. That state's energy includes this, on which the methods can differ much. With 3 Cl and 1 PMe₃, a ligand is mainly bonded to a neighbouring In atom. By a learned potential, the surface with 3 Cl and 1 PMe₃ on its In atom and 3 H on its O atoms is metastable by about 2.4 eV.", "r²SCAN+rVV10": 3.52, "HSE06-D3(BJ)": 3.43, "rev-vdW-DF2": 2.76, "ωB97M-V": 3.7}, {"member": "bare bixbyite Y₂O₃(111)", "note": "[Y with 3 Cl and 1 PMe₃, 3 H] → [vacancy, 3 H] + YCl₃(PMe₃). With 3 Cl and 1 PMe₃, 1 Cl lies under the surface, and no way there was calculated. So that state's energy isn't that of binding on top. With 3 Cl and 1 PMe₃, 2 of the surface's own O have changed site. That state's energy includes this, on which the methods can differ much. By a learned potential, the surface with 3 Cl and 1 PMe₃ on its Y atom and 3 H on its O atoms is metastable by about 1.1 eV.", "r²SCAN+rVV10": 6.64, "HSE06-D3(BJ)": 6.83, "rev-vdW-DF2": 5.97, "RPBE": 3.68, "ωB97M-V": 7.1}, {"member": "bare hexagonal La₂O₃(0001)", "note": "[La with 3 Cl and 1 PMe₃, 3 H] → [vacancy, 3 H] + LaCl₃(PMe₃). By DFT, the surface with 3 Cl and 1 PMe₃ on its La atom and 3 H on its O atoms is metastable by about 0.3 eV. Its own record lists a doubt.", "r²SCAN+rVV10": 4.78, "HSE06-D3(BJ)": 5.26, "rev-vdW-DF2": 4.12, "RPBE": 1.55, "ωB97M-V": 4.93}, {"member": "bare α-Al₂O₃(0001)", "note": "[Al with 3 Cl and 1 PMe₃, 3 H] → [vacancy, 3 H] + AlCl₃(PMe₃). With 3 Cl and 1 PMe₃, the Al atom has moved 4.6 Å from its site, and is already partly removed. With 3 Cl and 1 PMe₃, a ligand is mainly bonded to a neighbouring Al atom. In r²SCAN+rVV10 the last PMe₃'s uptake costs energy. Only forms that hold it on this Al atom were counted, so that state may be a forced one, whose energy includes the cost of opening the site, or a lower form was missed. The bonds that tie the atom to the surface fall from 3 to 1. By a learned potential, the surface with 3 Cl and 1 PMe₃ on its Al atom and 3 H on its O atoms is metastable by about 2.9 eV.", "r²SCAN+rVV10": 2.89, "HSE06-D3(BJ)": 3.24, "rev-vdW-DF2": 2.63, "RPBE": 1.05, "ωB97M-V": 2.94}, {"member": "bare β-Ga₂O₃(010)", "note": "[Ga with 3 Cl and 1 PMe₃, 3 H] → [vacancy, 3 H] + GaCl₃(PMe₃). With 3 Cl and 1 PMe₃, 2 of the surface's own O have changed site. That state's energy includes this, on which the methods can differ much. With 3 Cl and 1 PMe₃, the Ga atom has moved 4.2 Å from its site, and is already partly removed. With 3 Cl and 1 PMe₃, a ligand is mainly bonded to a neighbouring Ga atom. Around the vacancy, 1 of the surface's own O has changed site. That state's energy includes this, on which the methods can differ much. By a learned potential, the surface with 3 Cl and 1 PMe₃ on its Ga atom and 3 H on its O atoms is metastable by about 0.8 eV. The whole face can rebuild to a lower form.", "r²SCAN+rVV10": 3.23, "HSE06-D3(BJ)": 3.24, "rev-vdW-DF2": 2.68, "RPBE": 0.85, "ωB97M-V": 3.21}]}, {"quantity": "the energy of the whole removal from this site, in eV", "methods_and_checks": ["A model of a step in thermal atomic layer etching. Materials and reagents are varied systematically, so this pair needn't be a known or workable etch. Each value is the energy of its equation's right side less the left, so a large positive one is a very unfavourable step. What isn't in square brackets is a gas. Each gas is the one written molecule, though some would condense or form dimers, as those of Al and Ga do strongly. Plane-wave PAW DFT, with no zero-point terms. Learned potentials proposed the structures, r²SCAN+rVV10 converged them, and any other method is a single point on those. RPBE has no dispersion term, so can put a state that dispersion binds, as it does a large adsorbed molecule, far too high. This sort of step hasn't been checked against measurements on surfaces. With two or more ligands on the atom, one search alone can miss a far lower form. "], "members": [{"member": "bare amorphous Al₂O₃", "note": "[surface] + 3 HCl + PMe₃ → [vacancy, 3 H] + AlCl₃(PMe₃). Around the vacancy, 1 of the surface's own O has changed site. That state's energy includes this, on which the methods can differ much. Its own record lists a doubt.", "r²SCAN+rVV10": -3.78, "HSE06-D3(BJ)": -3.75, "rev-vdW-DF2": -3.42, "RPBE": -3.04, "ωB97M-V": -3.52}, {"member": "bare bixbyite In₂O₃(111)", "note": "[surface] + 3 HCl + PMe₃ → [vacancy, 3 H] + InCl₃(PMe₃).", "r²SCAN+rVV10": -2.9, "HSE06-D3(BJ)": -3.06, "rev-vdW-DF2": -2.68, "RPBE": -2.64, "ωB97M-V": -2.83}, {"member": "bare bixbyite Y₂O₃(111)", "note": "[surface] + 3 HCl + PMe₃ → [vacancy, 3 H] + YCl₃(PMe₃).", "r²SCAN+rVV10": -1.7, "HSE06-D3(BJ)": -1.73, "rev-vdW-DF2": -1.5, "RPBE": -1.79, "ωB97M-V": -1.5}, {"member": "bare hexagonal La₂O₃(0001)", "note": "[surface] + 3 HCl + PMe₃ → [vacancy, 3 H] + LaCl₃(PMe₃). Its own record lists a doubt.", "r²SCAN+rVV10": -2.29, "HSE06-D3(BJ)": -2.31, "rev-vdW-DF2": -2.06, "RPBE": -2.53, "ωB97M-V": -2.15}, {"member": "bare α-Al₂O₃(0001)", "note": "[surface] + 3 HCl + PMe₃ → [vacancy, 3 H] + AlCl₃(PMe₃).", "r²SCAN+rVV10": -3.06, "HSE06-D3(BJ)": -2.94, "rev-vdW-DF2": -2.73, "RPBE": -2.48, "ωB97M-V": -2.8}, {"member": "bare β-Ga₂O₃(010)", "note": "[surface] + 3 HCl + PMe₃ → [vacancy, 3 H] + GaCl₃(PMe₃). Around the vacancy, 1 of the surface's own O has changed site. That state's energy includes this, on which the methods can differ much. The whole face can rebuild to a lower form.", "r²SCAN+rVV10": -5.61, "HSE06-D3(BJ)": -5.67, "rev-vdW-DF2": -5.21, "RPBE": -5.1, "ωB97M-V": -5.44}], "agreement": {"margin": 0.03, "all methods but RPBE": {"on_each_member's_sign": {"agree": 6, "disagree": 0}, "on_each_pair's_order": {"agree": 14, "disagree": 1}}, "all methods": {"on_each_member's_sign": {"agree": 6, "disagree": 0}, "on_each_pair's_order": {"agree": 13, "disagree": 2}}, "HSE06-D3(BJ) against r²SCAN+rVV10": {"on_each_member's_sign": {"agree": 6, "disagree": 0}, "on_each_pair's_order": {"agree": 14, "disagree": 1}, "mean_difference": -0.02, "mean_absolute_difference_as_percent_of_the_mean_size": 2.2, "mean_absolute_difference_in_changes_between_members_as_percent_of_their_mean_size": 6.9}, "rev-vdW-DF2 against r²SCAN+rVV10": {"on_each_member's_sign": {"agree": 6, "disagree": 0}, "on_each_pair's_order": {"agree": 15, "disagree": 0}, "mean_difference": 0.29, "mean_absolute_difference_as_percent_of_the_mean_size": 9.0, "mean_absolute_difference_in_changes_between_members_as_percent_of_their_mean_size": 6.3}, "ωB97M-V against r²SCAN+rVV10": {"on_each_member's_sign": {"agree": 6, "disagree": 0}, "on_each_pair's_order": {"agree": 14, "disagree": 0, "too_close_to_tell": 1}, "mean_difference": 0.183, "mean_absolute_difference_as_percent_of_the_mean_size": 5.7, "mean_absolute_difference_in_changes_between_members_as_percent_of_their_mean_size": 5.5}, "RPBE against r²SCAN+rVV10": {"on_each_member's_sign": {"agree": 6, "disagree": 0}, "on_each_pair's_order": {"agree": 13, "disagree": 2}, "mean_difference": 0.293, "mean_absolute_difference_as_percent_of_the_mean_size": 12.5, "mean_absolute_difference_in_changes_between_members_as_percent_of_their_mean_size": 29.6}}}, {"quantity": "the energy of the whole removal from the bulk crystal, in eV", "methods_and_checks": ["A model of a step in thermal atomic layer etching. Materials and reagents are varied systematically, so this pair needn't be a known or workable etch. Each value is the energy of its equation's right side less the left, so a large positive one is a very unfavourable step. What isn't in square brackets is a gas. Each gas is the one written molecule, though some would condense or form dimers, as those of Al and Ga do strongly. Plane-wave PAW DFT, with no zero-point terms. Learned potentials proposed the structures, r²SCAN+rVV10 converged them, and any other method is a single point on those. RPBE has no dispersion term, so can put a state that dispersion binds, as it does a large adsorbed molecule, far too high. This sort of step hasn't been checked against measurements on surfaces. With two or more ligands on the atom, one search alone can miss a far lower form. "], "members": [{"member": "bare bixbyite In₂O₃(111)", "note": "[In's share of the crystal] + 3 HCl + PMe₃ → InCl₃(PMe₃) + 1.5 H₂O. It doesn't depend on the face.", "r²SCAN+rVV10": -1.66, "HSE06-D3(BJ)": -1.91, "rev-vdW-DF2": -1.76, "RPBE": -2.33, "ωB97M-V": -1.65}, {"member": "bare bixbyite Y₂O₃(111)", "note": "[Y's share of the crystal] + 3 HCl + PMe₃ → YCl₃(PMe₃) + 1.5 H₂O. It doesn't depend on the face.", "r²SCAN+rVV10": -0.29, "HSE06-D3(BJ)": -0.33, "rev-vdW-DF2": -0.25, "RPBE": -0.9, "ωB97M-V": -0.13}, {"member": "bare hexagonal La₂O₃(0001)", "note": "[La's share of the crystal] + 3 HCl + PMe₃ → LaCl₃(PMe₃) + 1.5 H₂O. It doesn't depend on the face. Its own record lists a doubt.", "r²SCAN+rVV10": -0.76, "HSE06-D3(BJ)": -0.74, "rev-vdW-DF2": -0.67, "RPBE": -1.42, "ωB97M-V": -0.58}, {"member": "bare α-Al₂O₃(0001)", "note": "[Al's share of the crystal] + 3 HCl + PMe₃ → AlCl₃(PMe₃) + 1.5 H₂O. It doesn't depend on the face.", "r²SCAN+rVV10": -0.14, "HSE06-D3(BJ)": -0.17, "rev-vdW-DF2": -0.16, "RPBE": -0.78, "ωB97M-V": 0.04}, {"member": "bare β-Ga₂O₃(010)", "note": "[Ga's share of the crystal] + 3 HCl + PMe₃ → GaCl₃(PMe₃) + 1.5 H₂O. It doesn't depend on the face.", "r²SCAN+rVV10": -1.63, "HSE06-D3(BJ)": -1.8, "rev-vdW-DF2": -1.68, "RPBE": -2.18, "ωB97M-V": -1.51}], "agreement": {"margin": 0.03, "all methods but RPBE": {"on_each_member's_sign": {"agree": 4, "disagree": 1}, "on_each_pair's_order": {"agree": 9, "disagree": 0, "too_close_to_tell": 1}}, "all methods": {"on_each_member's_sign": {"agree": 4, "disagree": 1}, "on_each_pair's_order": {"agree": 9, "disagree": 0, "too_close_to_tell": 1}}, "HSE06-D3(BJ) against r²SCAN+rVV10": {"on_each_member's_sign": {"agree": 5, "disagree": 0}, "on_each_pair's_order": {"agree": 9, "disagree": 0, "too_close_to_tell": 1}, "mean_difference": -0.094, "mean_absolute_difference_as_percent_of_the_mean_size": 11.4, "mean_absolute_difference_in_changes_between_members_as_percent_of_their_mean_size": 15.5}, "rev-vdW-DF2 against r²SCAN+rVV10": {"on_each_member's_sign": {"agree": 5, "disagree": 0}, "on_each_pair's_order": {"agree": 9, "disagree": 0, "too_close_to_tell": 1}, "mean_difference": -0.008, "mean_absolute_difference_as_percent_of_the_mean_size": 6.7, "mean_absolute_difference_in_changes_between_members_as_percent_of_their_mean_size": 10.7}, "ωB97M-V against r²SCAN+rVV10": {"on_each_member's_sign": {"agree": 4, "disagree": 1}, "on_each_pair's_order": {"agree": 9, "disagree": 0, "too_close_to_tell": 1}, "mean_difference": 0.13, "mean_absolute_difference_as_percent_of_the_mean_size": 14.5, "mean_absolute_difference_in_changes_between_members_as_percent_of_their_mean_size": 9.1}, "RPBE against r²SCAN+rVV10": {"on_each_member's_sign": {"agree": 5, "disagree": 0}, "on_each_pair's_order": {"agree": 9, "disagree": 0, "too_close_to_tell": 1}, "mean_difference": -0.626, "mean_absolute_difference_as_percent_of_the_mean_size": 69.9, "mean_absolute_difference_in_changes_between_members_as_percent_of_their_mean_size": 6.6}}}]}